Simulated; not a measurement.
{"material": "P4₂/mnm SnO₂(110) on Pm-3m SrTiO₃(110)", "family": "junctions of semiconductors and insulators", "design": {"substrate": "SrTiO3", "film": "SnO2", "fit": 1}, "method": "One abrupt interface between two stoichiometric slabs in vacuum, at 0 K, with the film strained to the substrate. Indices are on the axes of each space group's standard setting. Each crystal was relaxed beforehand in r²SCAN+rVV10 in VASP. The learned potential PET-MAD ranked its faces and endings, and with D3 chose the arrangement, and but for magnetic metals and some other magnets set the film's thinning and inner displacements and each slab's far face, which DFT holds as they are. r²SCAN+rVV10 in our DFT code (PAW, 480 eV, dipole correction) relaxed up to 6 Å on each side of the interface, and the same atoms of each slab alone, for up to three pairs of endings. The values are those of the pair with the highest work of separation less the cost of its two cuts, which is the potential's less what the bare slabs gain in DFT. Band edges are those of the unstrained bulk crystals in HSE06, plus any spin–orbit shift from r²SCAN in VASP, lined up by the atoms' potentials in each slab's middle, and followed to the interface along any field there.", "check_against_measurements": {"summary": "The valence offsets were compared with published measurements on 103 pairs, whatever face was measured, and the conduction offsets on 40, many of them derived from measured gaps. They were 0.91 and 0.93 eV off (root mean square). Half of the valence offsets were within 0.38 eV, but 19 missed by over 1 eV, and the worst by 3.9 eV. Sorted afterwards, those with a face that is said to be made neutral by a partly filled plane, or with a warning of a field, did no better than predicting no change, and those with a gap of over 6 eV were about 1.2 eV off. The work and the dipole are unchecked. About a fifth of the library was added after this comparison: most of its magnets, ordered alloys and semimetals, every crystal of over 24 atoms, and those with Pr, Nd or a noble gas.", "properties": {"valence offset": {"bar": "missed, with a mean error in a change of 0.92 eV, against a bar of 0.35 and 1.76 for predicting no change", "least_change_taken_as_resolved": "0.95 eV"}, "conduction offset": {"bar": "missed, with a mean error in a change of 0.70 eV, against a bar of 0.35 and 1.42 for predicting no change", "least_change_taken_as_resolved": "0.95 eV"}}}, "warnings": ["Nothing tests how far the two crystals would react in time, or whether this interface could be grown. Other faces, endings or oxygen contents can give very different values."], "caution": "Some of these results are doubtful; see the notes after them.", "substrate": {"formula": "SrTiO3", "space_group": "Pm-3m", "lattice_lengths_A": [3.902, 3.902, 3.902], "face": "(110)", "cells_in_the_ending": 1, "outer_planes_before_relaxing": "O, SrTiO at 1.4 Å, O₂ at 2.8 Å (the cut goes through a plane of O₂, and leaves it partly filled, with O)", "on_the_relaxed_bare_face": "each element's outermost atom lies at a depth of 0.0 Å for O, 1.0 Å for Ti and 1.0 Å for Sr", "hse06_gap_eV": 3.34, "r2scan_rvv10_gap_without_spin_orbit_coupling_eV": 2.27, "spin_orbit_coupling_included": true, "bare_ionisation_energy_eV": 7.16, "bare_electron_affinity_eV": 3.83}, "film": {"formula": "SnO2", "space_group": "P4_2/mnm", "lattice_lengths_A": [4.752, 4.752, 3.205], "face": "(110)", "cells_in_the_ending": 1, "outer_planes_before_relaxing": "O, Sn₂O₂ at 1.3 Å, O at 2.6 Å", "on_the_relaxed_bare_face": "each element's outermost atom lies at a depth of 0.0 Å for O and 1.2 Å for Sn", "note": "The lattice lengths are the unstrained crystal's, and the bare levels the strained film's.", "hse06_gap_eV": 2.85, "r2scan_rvv10_gap_without_spin_orbit_coupling_eV": 1.75, "spin_orbit_coupling_included": true, "bare_ionisation_energy_eV": 9.14, "bare_electron_affinity_eV": 6.29}, "fit": "3 cells of SnO₂(110) on 3 of SrTiO₃(110), with [1-10] along [1-11], in 64.6 Å² and 213 atoms; the film is strained by +0.6% and −0.6% in the plane and +0.4% along its normal", "values": {"valence_offset_eV": -0.97, "conduction_offset_eV": -1.45, "work_of_separation_J_per_m2": 1.05, "shortest_distance_across_A": 2.03, "interface_dipole_eV": 1.02, "alignment": "staggered (type II), with the lower conduction edge in SnO₂ and the higher valence edge in SrTiO₃"}, "standard_errors": {}, "definitions": {"valence_offset_eV": "The film's valence edge less the substrate's.", "conduction_offset_eV": "The film's conduction edge less the substrate's.", "work_of_separation_J_per_m2": "The energy to part the interface into two relaxed slabs, with the film still strained.", "shortest_distance_across_A": "The shortest distance between an atom of the substrate and one of the film.", "interface_dipole_eV": "How far joining raises the film's levels against the substrate's, from where a common vacuum level puts them."}, "search": ["the learned potential PET-MAD, with D3's dispersion, relaxed 32 placings, and has a work of separation of 1.08 J/m² for this one", "SrTiO₃ ends, before relaxing and in one cell of its face, in O, SrTiO at 1.4 Å, O₂ at 2.8 Å (the cut goes through a plane of O₂, and leaves it partly filled, with O)", "SnO₂ ends, before relaxing and in one cell of its face, in O, Sn₂O₂ at 1.3 Å, O at 2.6 Å"], "other_endings": [], "bonding": "shortest distance across 2.03 Å (Sn–O, the film's atom first); contacts within 1.17 times their covalent radii and 0.7 Å of both atoms' shortest: Sn–O 1.5 per nm² at 2.03 Å, O–Ti 1.5 per nm² at 2.08 Å, O–Sr 3.1 per nm² at 2.46–2.48 Å, Sn–Sr 1.5 per nm² at 3.89 Å", "structure": {"cell_A": [[3.902, 5.518, 0.0], [-7.804, 5.518, 0.0], [0.0, 0.0, 53.76]], "symbols": "O Sr Ti O O O Sr Ti O O O Sr Ti O O O Sr Ti O O O Sr Ti O O O Sr Ti O O O Sr Ti O O O Sr Ti O O O Sr Ti O O O Sr Ti O O O Sr Ti O O O Sr Ti O O O Sr Ti O O O Sr Ti O O O Sr Ti O O O Sr Ti O O O Sr Ti O O O Sr Ti O O O Sr Ti O O O Sr Ti O O O Sr Ti O O O Sn Sn O O O O Sn Sn O O O O Sn Sn O O O O Sn Sn O O O O Sn Sn O O O O Sn Sn O O O O Sn Sn O O O O Sn Sn O O O O Sn Sn O O O O Sn Sn O O O O Sn Sn O O O O Sn Sn O O O O Sn Sn O O O O Sn Sn O O O O Sn Sn O O O O Sn Sn O O O O Sn Sn O O O O Sn Sn O O O", "substrate_atoms": 105, "positions_from_the_learned_potential_A": [[-5.85, 4.44, 7.18], [-3.9, 5.59, 8.26], [-1.95, 8.55, 8.21], [-3.9, 8.12, 8.09], [-1.95, 6.72, 9.5], [-1.95, 9.48, 9.76], [-3.9, 8.31, 11.03], [-1.95, 5.58, 10.99], [-3.9, 5.5, 11.0], [-5.85, 4.14, 12.38], [-1.95, 6.9, 12.38], [-3.9, 5.52, 13.76], [-1.95, 8.28, 13.76], [-3.9, 8.28, 13.76], [-1.95, 6.9, 15.14], [-5.85, 4.14, 15.14], [-3.9, 8.28, 16.52], [-1.95, 5.52, 16.52], [-3.9, 5.52, 16.52], [-5.85, 4.14, 17.9], [-1.95, 6.9, 17.9], [-3.9, 5.52, 19.28], [-1.95, 8.28, 19.28], [-3.9, 8.28, 19.28], [-1.94, 6.93, 20.68], [-5.84, 4.21, 20.54], [-3.9, 8.26, 21.96], [-1.98, 5.49, 22.1], [-3.93, 5.56, 22.04], [-1.94, 9.43, 23.12], [-1.85, 6.69, 23.5], [-4.01, 5.45, 24.79], [-1.96, 8.42, 24.64], [-3.93, 7.91, 24.68], [-2.26, 9.73, 25.69], [1.95, 4.44, 7.18], [0.0, 0.07, 8.26], [1.95, 3.03, 8.21], [0.0, 2.6, 8.09], [-5.85, 6.72, 9.5], [1.95, 3.96, 9.76], [0.0, 2.79, 11.03], [-5.85, 5.58, 10.99], [-3.9, 11.02, 11.0], [1.95, 4.14, 12.38], [-5.85, 6.9, 12.38], [0.0, 0.0, 13.76], [1.95, 2.76, 13.76], [0.0, 2.76, 13.76], [-5.85, 6.9, 15.14], [1.95, 4.14, 15.14], [0.0, 2.76, 16.52], [-5.85, 5.52, 16.52], [0.0, 0.0, 16.52], [1.95, 4.14, 17.9], [-5.85, 6.9, 17.9], [0.0, 0.0, 19.28], [1.95, 2.76, 19.28], [0.0, 2.76, 19.28], [-5.87, 6.93, 20.71], [1.96, 4.11, 20.63], [-0.05, 2.78, 22.09], [-5.89, 5.53, 22.01], [-3.9, 10.97, 21.96], [2.01, 4.03, 23.43], [-6.01, 6.69, 23.59], [-0.1, 0.09, 24.89], [-5.79, 8.33, 24.74], [-0.03, 2.8, 24.84], [2.23, 3.89, 26.23], [-1.95, 4.44, 7.18], [0.0, 5.59, 8.26], [-1.95, 3.03, 8.21], [0.0, 8.12, 8.09], [1.95, 6.72, 9.5], [-1.95, 3.96, 9.76], [-3.9, 2.79, 11.03], [1.95, 5.58, 10.99], [0.0, 5.5, 11.0], [-1.95, 4.14, 12.38], [-1.95, 1.38, 12.38], [0.0, 5.52, 13.76], [-1.95, 2.76, 13.76], [-3.9, 2.76, 13.76], [-1.95, 1.38, 15.14], [-1.95, 4.14, 15.14], [-3.9, 2.76, 16.52], [1.95, 5.52, 16.52], [0.0, 5.52, 16.52], [-1.95, 4.14, 17.9], [-1.95, 1.38, 17.9], [0.0, 5.52, 19.28], [-1.95, 2.76, 19.28], [-3.9, 2.76, 19.28], [1.95, 6.9, 20.67], [-1.97, 4.15, 20.58], [-3.86, 2.74, 22.03], [1.96, 5.58, 22.03], [0.04, 5.43, 22.04], [-2.01, 3.98, 23.25], [2.0, 6.74, 23.47], [0.13, 5.68, 24.67], [-1.87, 3.18, 25.06], [0.0, 8.26, 24.83], [-1.8, 4.79, 25.73], [-2.68, 7.33, 46.58], [-4.63, 4.57, 45.14], [-3.98, 8.25, 45.41], [-2.76, 9.99, 45.4], [-5.21, 6.51, 45.41], [-2.68, 7.33, 43.96], [-4.63, 4.57, 43.14], [-2.68, 7.33, 41.91], [-5.93, 5.49, 41.82], [-4.75, 7.17, 41.86], [-3.22, 9.33, 41.87], [-4.63, 4.58, 40.56], [-2.68, 7.33, 39.81], [-4.63, 4.58, 38.5], [-3.98, 8.26, 38.5], [-2.78, 9.94, 38.5], [-5.17, 6.57, 38.5], [-2.68, 7.34, 37.19], [-4.63, 4.57, 36.44], [-2.68, 7.34, 35.13], [-5.93, 5.5, 35.13], [-4.73, 7.18, 35.13], [-3.22, 9.33, 35.13], [-4.63, 4.58, 33.82], [-2.68, 7.33, 33.07], [-4.64, 4.56, 31.74], [-4.0, 8.27, 31.77], [-2.8, 9.94, 31.77], [-5.16, 6.57, 31.72], [-2.65, 7.35, 30.51], [-4.66, 4.47, 29.68], [-2.73, 7.29, 28.54], [-5.91, 5.44, 28.28], [-4.73, 7.22, 28.29], [-3.22, 9.26, 28.29], [-4.33, 4.86, 27.16], [2.52, 3.65, 46.58], [0.57, 0.89, 45.14], [1.22, 4.57, 45.41], [2.45, 6.31, 45.4], [-0.01, 2.83, 45.41], [2.52, 3.65, 43.96], [0.57, 0.89, 43.14], [2.52, 3.65, 41.91], [-0.73, 1.82, 41.82], [0.46, 3.49, 41.86], [1.99, 5.66, 41.87], [0.57, 0.9, 40.56], [2.52, 3.66, 39.81], [0.57, 0.9, 38.5], [1.22, 4.58, 38.5], [2.42, 6.26, 38.5], [0.03, 2.89, 38.5], [2.52, 3.66, 37.19], [0.57, 0.9, 36.44], [2.52, 3.66, 35.13], [-0.73, 1.82, 35.13], [0.47, 3.5, 35.13], [1.98, 5.65, 35.13], [0.57, 0.9, 33.82], [2.52, 3.66, 33.07], [0.58, 0.9, 31.74], [1.25, 4.57, 31.77], [2.42, 6.26, 31.74], [0.03, 2.9, 31.7], [2.52, 3.66, 30.39], [0.6, 0.86, 29.67], [2.49, 3.67, 28.26], [-0.69, 1.8, 28.35], [0.39, 3.57, 28.34], [1.92, 5.65, 28.35], [0.61, 0.94, 27.07], [-0.08, 5.49, 46.58], [-2.03, 2.73, 45.14], [-1.38, 6.41, 45.41], [-0.16, 8.15, 45.4], [-2.61, 4.67, 45.41], [-0.08, 5.49, 43.96], [-2.03, 2.73, 43.14], [-0.08, 5.49, 41.91], [-3.33, 3.65, 41.82], [-2.15, 5.33, 41.86], [-0.62, 7.49, 41.87], [-2.03, 2.74, 40.56], [-0.08, 5.49, 39.81], [-2.03, 2.74, 38.5], [-1.38, 6.42, 38.5], [-0.18, 8.1, 38.5], [-2.57, 4.73, 38.5], [-0.08, 5.5, 37.19], [-2.03, 2.74, 36.44], [-0.08, 5.5, 35.13], [-3.33, 3.66, 35.13], [-2.13, 5.34, 35.13], [-0.62, 7.49, 35.13], [-2.03, 2.74, 33.82], [-0.08, 5.49, 33.07], [-2.04, 2.73, 31.75], [-1.39, 6.41, 31.85], [-0.18, 8.09, 31.77], [-2.57, 4.72, 31.72], [-0.05, 5.57, 30.54], [-2.07, 2.68, 29.64], [-0.08, 5.52, 28.58], [-3.3, 3.62, 28.3], [-2.09, 5.34, 28.52], [-0.71, 7.44, 28.07], [-2.08, 2.5, 26.98]], "relaxed_positions_A": [[-5.85, 4.44, 7.18], [-3.9, 5.59, 8.26], [-1.95, 8.55, 8.21], [-3.9, 8.12, 8.09], [-1.95, 6.72, 9.5], [-1.95, 9.48, 9.76], [-3.9, 8.31, 11.03], [-1.95, 5.58, 10.99], [-3.9, 5.5, 11.0], [-5.85, 4.14, 12.38], [-1.95, 6.9, 12.38], [-3.9, 5.52, 13.76], [-1.95, 8.28, 13.76], [-3.9, 8.28, 13.76], [-1.95, 6.9, 15.14], [-5.85, 4.14, 15.14], [-3.9, 8.28, 16.52], [-1.95, 5.52, 16.52], [-3.9, 5.52, 16.52], [-5.85, 4.14, 17.9], [-1.95, 6.9, 17.9], [-3.9, 5.52, 19.28], [-1.95, 8.28, 19.28], [-3.9, 8.28, 19.28], [-1.94, 6.93, 20.7], [-5.84, 4.2, 20.58], [-3.9, 8.26, 21.97], [-1.96, 5.51, 22.08], [-3.93, 5.55, 22.05], [-1.94, 9.44, 23.18], [-1.86, 6.69, 23.52], [-3.99, 5.44, 24.75], [-1.95, 8.41, 24.68], [-3.92, 7.9, 24.74], [-2.25, 9.7, 25.77], [1.95, 4.44, 7.18], [0.0, 0.07, 8.26], [1.95, 3.03, 8.21], [0.0, 2.6, 8.09], [-5.85, 6.72, 9.5], [1.95, 3.96, 9.76], [0.0, 2.79, 11.03], [-5.85, 5.58, 10.99], [-3.9, 11.02, 11.0], [1.95, 4.14, 12.38], [-5.85, 6.9, 12.38], [0.0, 0.0, 13.76], [1.95, 2.76, 13.76], [0.0, 2.76, 13.76], [-5.85, 6.9, 15.14], [1.95, 4.14, 15.14], [0.0, 2.76, 16.52], [-5.85, 5.52, 16.52], [0.0, 0.0, 16.52], [1.95, 4.14, 17.9], [-5.85, 6.9, 17.9], [0.0, 0.0, 19.28], [1.95, 2.76, 19.28], [0.0, 2.76, 19.28], [-5.87, 6.93, 20.73], [1.96, 4.11, 20.65], [-0.05, 2.77, 22.08], [-5.88, 5.53, 22.0], [-3.9, 10.97, 21.98], [2.02, 4.01, 23.44], [-5.99, 6.7, 23.62], [-0.08, 0.05, 24.85], [-5.8, 8.31, 24.74], [-0.03, 2.79, 24.85], [2.21, 3.91, 26.24], [-1.95, 4.44, 7.18], [0.0, 5.59, 8.26], [-1.95, 3.03, 8.21], [0.0, 8.12, 8.09], [1.95, 6.72, 9.5], [-1.95, 3.96, 9.76], [-3.9, 2.79, 11.03], [1.95, 5.58, 10.99], [0.0, 5.5, 11.0], [-1.95, 4.14, 12.38], [-1.95, 1.38, 12.38], [0.0, 5.52, 13.76], [-1.95, 2.76, 13.76], [-3.9, 2.76, 13.76], [-1.95, 1.38, 15.14], [-1.95, 4.14, 15.14], [-3.9, 2.76, 16.52], [1.95, 5.52, 16.52], [0.0, 5.52, 16.52], [-1.95, 4.14, 17.9], [-1.95, 1.38, 17.9], [0.0, 5.52, 19.28], [-1.95, 2.76, 19.28], [-3.9, 2.76, 19.28], [1.95, 6.9, 20.69], [-1.96, 4.15, 20.61], [-3.86, 2.75, 22.03], [1.97, 5.58, 22.02], [0.03, 5.43, 22.05], [-2.01, 3.99, 23.28], [2.0, 6.74, 23.48], [0.13, 5.66, 24.66], [-1.87, 3.17, 25.04], [-0.0, 8.24, 24.86], [-1.79, 4.77, 25.77], [-2.7, 7.31, 46.56], [-4.65, 4.55, 45.12], [-4.0, 8.23, 45.38], [-2.77, 9.97, 45.38], [-5.23, 6.49, 45.39], [-2.7, 7.31, 43.94], [-4.65, 4.55, 43.12], [-2.7, 7.31, 41.89], [-5.95, 5.48, 41.8], [-4.76, 7.15, 41.84], [-3.23, 9.32, 41.84], [-4.65, 4.56, 40.54], [-2.7, 7.32, 39.79], [-4.64, 4.56, 38.48], [-3.99, 8.24, 38.48], [-2.8, 9.92, 38.48], [-5.19, 6.55, 38.48], [-2.69, 7.32, 37.17], [-4.65, 4.56, 36.42], [-2.69, 7.32, 35.11], [-5.94, 5.48, 35.11], [-4.75, 7.16, 35.1], [-3.24, 9.31, 35.11], [-4.65, 4.56, 33.79], [-2.7, 7.32, 33.05], [-4.65, 4.54, 31.71], [-4.01, 8.25, 31.73], [-2.81, 9.92, 31.76], [-5.17, 6.55, 31.72], [-2.66, 7.34, 30.49], [-4.68, 4.44, 29.66], [-2.76, 7.27, 28.51], [-5.92, 5.41, 28.22], [-4.76, 7.21, 28.31], [-3.24, 9.25, 28.32], [-4.28, 4.91, 27.16], [2.5, 3.63, 46.56], [0.55, 0.87, 45.12], [1.2, 4.55, 45.38], [2.43, 6.29, 45.38], [-0.02, 2.82, 45.39], [2.51, 3.63, 43.94], [0.55, 0.88, 43.12], [2.51, 3.64, 41.89], [-0.75, 1.8, 41.8], [0.44, 3.47, 41.84], [1.97, 5.64, 41.84], [0.56, 0.88, 40.54], [2.51, 3.64, 39.79], [0.56, 0.88, 38.48], [1.21, 4.56, 38.48], [2.4, 6.24, 38.48], [0.01, 2.88, 38.48], [2.51, 3.64, 37.17], [0.56, 0.88, 36.42], [2.51, 3.64, 35.11], [-0.74, 1.8, 35.11], [0.45, 3.48, 35.1], [1.97, 5.63, 35.11], [0.56, 0.88, 33.79], [2.51, 3.64, 33.05], [0.57, 0.88, 31.71], [1.23, 4.55, 31.74], [2.41, 6.25, 31.74], [0.01, 2.88, 31.7], [2.5, 3.65, 30.38], [0.59, 0.84, 29.66], [2.48, 3.66, 28.24], [-0.7, 1.78, 28.34], [0.38, 3.55, 28.36], [1.92, 5.64, 28.39], [0.6, 0.93, 27.05], [-0.1, 5.47, 46.56], [-2.05, 2.71, 45.12], [-1.4, 6.39, 45.38], [-0.17, 8.13, 45.38], [-2.63, 4.65, 45.39], [-0.1, 5.47, 43.94], [-2.05, 2.72, 43.12], [-0.1, 5.47, 41.89], [-3.35, 3.64, 41.8], [-2.16, 5.31, 41.84], [-0.63, 7.48, 41.84], [-2.04, 2.72, 40.54], [-0.09, 5.48, 39.79], [-2.04, 2.72, 38.48], [-1.39, 6.4, 38.48], [-0.2, 8.08, 38.48], [-2.59, 4.72, 38.48], [-0.09, 5.48, 37.17], [-2.05, 2.72, 36.42], [-0.09, 5.48, 35.11], [-3.34, 3.64, 35.11], [-2.15, 5.32, 35.1], [-0.64, 7.47, 35.11], [-2.04, 2.72, 33.79], [-0.09, 5.48, 33.05], [-2.05, 2.71, 31.72], [-1.4, 6.4, 31.81], [-0.2, 8.07, 31.77], [-2.58, 4.71, 31.72], [-0.06, 5.56, 30.51], [-2.09, 2.67, 29.64], [-0.1, 5.51, 28.54], [-3.3, 3.61, 28.26], [-2.09, 5.33, 28.56], [-0.73, 7.43, 28.07], [-2.09, 2.48, 26.99]], "largest_force_eV_per_A": 0.054}, "notes_on_the_results": {"warnings": ["SrTiO₃'s bare levels, and so the dipole, are those of its partly filled plane, and may be far from a real surface's. So may the line-up, where the crystals hardly bond."]}, "run_times": ["structure search with the learned potential PET-MAD and D3 (213 atoms): 705 s on 16 vCPUs (AMD EPYC).", "r²SCAN+rVV10 potentials and edges of a bulk crystal in our DFT code, 2 runs (5 to 6 atoms): 4 to 6 s each on 16 vCPUs (AMD EPYC, Intel Xeon).", "HSE06 band edges of a bulk crystal in our DFT code, 2 runs (5 to 6 atoms): 5 s each on 16 vCPUs (AMD EPYC, Intel Xeon).", "r²SCAN+rVV10 relaxation of a slab in our DFT code, 3 runs (105 to 213 atoms): 152 to 986 s each on 16 vCPUs (AMD EPYC).", "r²SCAN+rVV10 single point of a slab in our DFT code, 3 runs (105 to 213 atoms): 49 to 217 s each on 16 vCPUs (AMD EPYC)."]}